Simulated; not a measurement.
{"reaction": "Hf(CH3)2Cp2 + cyclo[OSiH2OSiH2OSiH2OSiH2] → Hf(OSiH2OSiH2OSiH2OSiH2CH3)(CH3)Cp2", "site": "cyclo[OSiH2OSiH2OSiH2OSiH2] stands for a siloxane ring of four Si. The surface is silica.", "what": "Exchange, which opens the ring. It breaks Hf–C and Si–O, and makes Hf–O and Si–C.", "abbreviations": {"Cp": "cyclopentadienyl, C5H5"}, "about": "In area-selective deposition, unwanted growth often starts at a few sites or flaws of the surface that should stay bare. This is one first reaction at such a site, of a precursor, a fragment of one, an inhibitor, a co-reactant or a by-product. The second reactant is a small molecule that stands for one site of a surface, and its other groups only cap the bonds that would go on into the solid. It's free in the gas, so it lacks the solid's stiffness, crowding and neighbouring sites, and a cap that bends round and binds can set a value or a trend. Each molecule is taken as a monomer, though some dimerise, as many of Al's do. The entropies and rates are those of two free molecules, so they don't give a chance of sticking to a surface. The reaction was listed by rule, so the same pair may react faster in another way, and its molecules may never have been made. A complex may be held by a cap, and needn't be the lowest. Formulas show which atoms were joined at the start, and no multiple bonds.", "method": {"program": "PySCF 2.15.1, in Gaussian basis sets with density fitting. Elements beyond Kr have scalar-relativistic core potentials, and lighter ones no relativity.", "search": "The learned potential OrbMol-v2 searched each molecule's shapes, conformers and spins. It sought the path from random guesses with the bonds half made, and by drawing the free molecules together, and followed each saddle down on both sides. Isomers of one complex are taken to interconvert freely.", "structures": "The lowest few forms of each molecule and the lowest path's saddles were relaxed in ωB97X-D3(BJ), in def2-TZVP with def2-SVP on C and H. So were that path's intermediates, and the reactants' complex and the deepest one where the potential binds them by over 34 kJ/mol, in one whole spin. That functional also gave the harmonic vibrations (by finite differences), the dipoles, the Mayer bond orders and the Hirshfeld charges, whose free atoms are spherical, spin-restricted Hartree–Fock ones.", "energies": "Single points on those structures in def2-TZVPD, with no counterpoise correction. ωB97M-V is the main method, and each molecule has the spin that is lowest in it. Open shells are unrestricted, and so is a singlet saddle, pair's complex or molecule with a partly filled d shell, where ωB97X-D3(BJ) finds that lower. Those states were tested for stability only in that functional, from which the others start. The d⁰ molecules of Cr, Ru and Os were tested too, unless a doubt says otherwise, but are taken as open shells only where all four functionals prefer that by 8 kJ/mol or more, since exact exchange favours it. Other singlet molecules are restricted and untested. r²SCAN has no exact exchange, and usually puts barriers too low. Spin–orbit coupling is left out, but for the levels of free O, OH and halogen atoms, which are from separate first-order PBE0 runs in our DFT code.", "thermal_terms": "Ideal gases at 1 bar, of rigid rotors with unscaled harmonic vibrations, each in one conformer. The entropy of modes under about 100 cm⁻¹ is damped by Grimme's formula. All the methods share these terms.", "rates": "Transition-state theory from the free reactants over each saddle, with Eckart's tunnelling. That is in series with their meeting, as hard spheres 5 Å across, and with the products' parting, by detailed balance with such a meeting (or for a single product, with its falling apart at kT/h). They're forward rates, in the limit of high pressure, with any complex in a steady state. An error of 10 kJ/mol changes one eightfold at 300 °C. The shared entropies' error can be tenfold too, and isn't in the spread."}, "known_errors": ["Against measurements on small molecules, ωB97M-V missed three of our five marks. Its reaction enthalpies are off by 7 kJ/mol on average (8%) in 27 cases with no transition metal, which passed, and by 20 (24%) in 14 with one, which missed. Its 16 rates of abstraction are off threefold on average, which passed. Its 12 other rates are off twentyfold, and their changes between like cases by 106%, which missed. The worst are its only two of transition metals: Ti(NMe2)4 with NH3 is ten million times too slow, for no known reason, and Fe(CO)4 with H2, which changes spin, 20,000 times too fast. Its 20 activation energies are off by 7 kJ/mol (42%), which missed. In that order CCSD(T), which lacks that Ti case, is off by 6%, 16%, elevenfold, eightfold and 21%. Four more cases have no calculated rate. Nearly all the rates are of silanes and germanes, and none is of Mo, W, Ru, Rh or Ir, nor of an exchange between centres, a silylation, an addition to an oxo or a transfer of O.", "In 47 random cases with a rate, most of them small, a separate search from other random starts gave one over ten times higher in 1 (2%), by 300,000 times, and over ten times lower in 2.", "DFT refines only the potential's lowest saddle for a stage, unless that fails. ", "No site's model was checked against a measurement on a surface. So a small difference between two sites may be chance."], "molecules": {"Hf(CH3)2Cp2": {"spin": "singlet", "reacting_bonds": ["Hf–C 2.25 Å, order 1.07"], "charges_e": ["Hf +0.53"], "dipole_D": 1.9, "symmetry_number": 2}, "cyclo[OSiH2OSiH2OSiH2OSiH2]": {"spin": "singlet", "reacting_bonds": ["Si–O 1.63 Å, order 1.12"], "charges_e": ["Si +0.50"], "dipole_D": 0.0, "symmetry_number": 4}, "Hf(OSiH2OSiH2OSiH2OSiH2CH3)(CH3)Cp2": {"spin": "singlet", "reacting_bonds": ["Hf–O 1.99 Å, order 0.87", "Si–C 1.86 Å, order 1.14"], "charges_e": ["Hf +0.58", "Si +0.41"], "dipole_D": 2.19, "symmetry_number": 1}}, "the_parted_bond_in_the_product": "Hf–C 4.55 Å, order 0.00", "reaction_enthalpy_at_298_K_kJ_mol": {"ωB97M-V": -96.2, "PW6B95-D3(BJ)": -102.8, "PBE0-D3(BJ)": -100.1, "r²SCAN-D4": -94.6, "range": "8.2 kJ/mol, 8% of their mean size", "signs": "agree"}, "of_which_zero_point_kJ_mol": 6.0, "reaction_entropy_at_298_K_J_mol_K": -178.3, "ωB97M-V_reaction_free_energy_at_1_bar_kJ_mol": {"100 °C": -28.4, "200 °C": -8.6, "300 °C": 11.2, "400 °C": 31.1}, "paths": [{"whole_spin": "singlet", "tries": 256, "path": "The lowest found. A lower one may exist.", "stages": [{"imaginary_mode_cm-1": "126i", "enthalpy_over_the_free_reactants_at_298_K_kJ_mol": {"ωB97M-V": 62.6, "PW6B95-D3(BJ)": 46.2, "PBE0-D3(BJ)": 64.6, "r²SCAN-D4": 73.9, "range": "27.7 kJ/mol, 45% of their mean size", "signs": "agree"}, "of_which_zero_point_kJ_mol": 17.3, "entropy_at_298_K_J_mol_K": -249.9, "parting": ["Hf–C 2.53 Å, order 0.57", "Si–O 1.71 Å, order 0.82"], "forming": ["Hf–O 2.30 Å, order 0.26", "Si–C 2.31 Å, order 0.49"], "charge_on_the_first_reactants_atoms_e": 0.14, "structure_Å": "Hf 0.00 0.00 0.00; C 0.30 -1.48 1.74; H -0.26 -1.24 2.66; H 1.36 -1.54 2.06; H 0.00 -2.50 1.45; C -1.79 0.93 -1.52; H -0.87 1.38 -1.92; H -2.31 0.63 -2.45; H -2.38 1.75 -1.08; C 0.26 -0.99 -2.32; H -0.56 -0.88 -3.03; C 0.41 -2.06 -1.41; H -0.25 -2.92 -1.30; C 1.61 -1.84 -0.68; H 2.02 -2.50 0.08; C 2.17 -0.62 -1.11; H 3.09 -0.18 -0.74; C 1.32 -0.08 -2.12; H 1.48 0.84 -2.67; C 0.36 1.38 2.09; H 0.17 0.92 3.05; C 1.59 1.35 1.38; H 2.50 0.87 1.71; C 1.41 2.09 0.18; H 2.17 2.28 -0.58; C 0.08 2.54 0.13; H -0.37 3.13 -0.66; C -0.58 2.09 1.31; H -1.63 2.27 1.56; O -2.73 -2.33 2.82; Si -2.79 -0.84 2.19; H -4.20 -0.41 2.03; H -2.09 0.09 3.09; O -2.08 -0.70 0.68; Si -2.98 -0.89 -0.75; H -2.36 -1.64 -1.86; H -4.06 0.09 -0.95; O -3.95 -2.17 -0.16; Si -3.72 -3.78 -0.20; H -3.20 -4.22 -1.52; H -5.00 -4.45 0.13; O -2.58 -4.21 0.92; Si -2.46 -3.91 2.52; H -1.10 -4.29 2.96; H -3.50 -4.67 3.26"}]}], "rates": {"°C": [100, 200, 300, 400], "log10_rate_constant_cm3_per_molecule_and_s": {"ωB97M-V": [-28.2, -26.1, -24.7, -23.6], "PW6B95-D3(BJ)": [-25.9, -24.3, -23.2, -22.4], "PBE0-D3(BJ)": [-28.4, -26.3, -24.8, -23.8], "r²SCAN-D4": [-29.8, -27.3, -25.7, -24.5], "range": [3.9, 3.0, 2.5, 2.1]}, "ωB97M-V_log10_chance_per_collision": [-18.5, -16.4, -15.1, -14.1], "ωB97M-V_limited_at_300_°C_by": "a saddle", "ωB97M-V_tunnelling_factor_at_the_highest_saddle": [1.0, 1.0, 1.0, 1.0]}, "run_times": ["search over shapes, conformers and spins, with the learned potential OrbMol-v2, 2 runs (29 to 45 atoms): 193 to 795 s each on 16 vCPUs (AMD EPYC).", "ωB97X-D3(BJ) relaxations and vibrations, and single points in four functionals, in PySCF (29 atoms): 4,411 s on 8 vCPUs (AMD EPYC).", "search over shapes, conformers and spins, with the learned potential OrbMol-v2 (16 atoms): 26 s on 4 vCPUs (Intel Xeon).", "ωB97X-D3(BJ) relaxations and vibrations, and single points in four functionals, in PySCF (16 atoms): 630 s on 16 vCPUs (AMD EPYC).", "ωB97X-D3(BJ) relaxations and vibrations, and single points in four functionals, in PySCF (45 atoms): 16,358 s on 32 vCPUs (AMD EPYC).", "search for a reaction's path, with the learned potential OrbMol-v2 (45 atoms): 5,011 s on 16 vCPUs (AMD EPYC).", "ωB97X-D3(BJ) saddle search and vibrations, and single points in four functionals, in PySCF (45 atoms): 18,070 s on 32 vCPUs (Intel Xeon).", "search for a reaction's path, with the learned potential OrbMol-v2 (45 atoms): 3,313 s on 32 vCPUs (AMD EPYC)."]}